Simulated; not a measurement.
{"material": "Fm-3m ThGe(100) on R-3m KSmS₂(10-14)", "family": "metals on semiconductors and insulators", "design": {"substrate": "KSmS2", "film": "ThGe", "fit": 1}, "method": "One abrupt interface between two stoichiometric slabs in vacuum, at 0 K, with the film strained to the substrate. Indices are on the axes of each space group's standard setting. Each crystal was relaxed beforehand in r²SCAN+rVV10 in VASP. The learned potential PET-MAD ranked its faces and endings, and with D3 chose the arrangement, and but for magnetic metals and some other magnets set the film's thinning and inner displacements and each slab's far face, which DFT holds as they are. r²SCAN+rVV10 in our DFT code (PAW, 480 eV, dipole correction) relaxed up to 6 Å on each side of the interface, and the same atoms of each slab alone, for up to three pairs of endings. The values are those of the pair with the highest work of separation less the cost of its two cuts, which is the potential's less what the bare slabs gain in DFT. Band edges are those of the unstrained bulk crystals in HSE06, plus any spin–orbit shift from r²SCAN in VASP, lined up by the atoms' potentials in each slab's middle, and followed to the interface along any field there.", "check_against_measurements": {"summary": "The barriers were compared with published measurements on 249 pairs, whatever face was measured and with a pair's two barriers related by its measured gap, and were 0.45 eV off for electrons and 0.53 for holes (root mean square), with the largest misses on wide gaps. Their differences between two substrates under one metal beat predicting none, though for electrons only narrowly without the gaps of over 5 eV, but those between two metals on one substrate didn't: they were 0.44 eV off against 0.38, though 70% of those measured at 0.2 eV or more had the right sign. The works were compared with those of 62 pairs, mostly from liquid drops on ceramics or glass and then raised by 28% (the median by which the solid metals' calculated surface energies exceed their liquids' measured surface tensions), and were 0.76 J/m² too high on average, most of all on nitrides, SiC and diamond, and their differences were worse than predicting none (1.04 against 0.54 J/m²). The dipole is unchecked. Where two metals' barriers were calculated to differ by 0.65 eV or more, the measured difference was typically a third of that, so a ranking of metals is the calculation's, and may not hold in real contacts. The 25 electron barriers that were calculated at 0.6 eV or less, with 1.5 eV or more for holes, were 0.5 eV too low on average. About a fifth of the library was added after this comparison: most of its magnets, ordered alloys and semimetals, every crystal of over 24 atoms, and those with Pr, Nd or a noble gas. Eleven electron barriers with those metals, seven of them Cr's, were then 0.77 eV off, or 0.43 without Cr on BN, which was 2.2 eV too low. Three more were stopped unfinished.", "properties": {"electron barrier": {"bar": "missed, with an error in a change of substrate of 0.63 eV, against a bar of 0.40 and 1.31 for predicting no change", "least_change_taken_as_resolved": "0.65 eV"}, "hole barrier": {"bar": "missed, with an error in a change of substrate of 0.80 eV, against a bar of 0.40 and 1.71 for predicting no change", "least_change_taken_as_resolved": "0.8 eV"}}, "failed": {"a barrier's change between two metals on one substrate": "an error of 0.44 eV, against a bar of 0.40 and 0.38 for predicting no change", "work of separation": "an error in a change of 1.04 J/m², against a bar of 0.45 and 0.54 for predicting no change"}}, "known_limit": "Against measurements of liquid metals on crystals with a gap, this method's works of separation did worse than predicting no change. They are those of ideal, clean faces, and can be many times the measured ones, above all on diamond, SiC and nitrides. Where our DFT code holds a lanthanide's 4f shell in the core, it uses pslibrary's PAW files with an added f projector. That projector was set by agreement with VASP, so a repeat in VASP isn't wholly independent.", "warnings": ["The 4f electrons of Sm are held in the core, as for a trivalent atom, by pslibrary's PAW files with an added f projector that was set by agreement with VASP.", "Nothing tests how far the two crystals would react in time, or whether this interface could be grown. Other faces, endings or oxygen contents can give very different values."], "substrate": {"formula": "KSmS2", "space_group": "R-3m", "lattice_lengths_A": [4.114, 4.114, 21.859], "face": "(10-14)", "cells_in_the_ending": 1, "outer_planes_before_relaxing": "KSmS, S at 0.3 Å, KSmS at 3.1 Å", "on_the_relaxed_bare_face": "each element's outermost atom lies at a depth of 0.0 Å for S, 0.0 Å for K and 0.3 Å for Sm", "hse06_gap_eV": 3.09, "r2scan_rvv10_gap_without_spin_orbit_coupling_eV": 2.55, "spin_orbit_coupling_included": true, "bare_ionisation_energy_eV": 5.38, "bare_electron_affinity_eV": 2.28}, "film": {"formula": "ThGe", "space_group": "Fm-3m", "lattice_lengths_A": [6.074, 6.074, 6.074], "face": "(100)", "cells_in_the_ending": 1, "outer_planes_before_relaxing": "ThGe, ThGe at 3.0 Å", "on_the_relaxed_bare_face": "each element's outermost atom lies at a depth of 0.0 Å for Ge and 0.1 Å for Th", "note": "The lattice lengths are the unstrained crystal's, and the bare levels the strained film's.", "bare_work_function_eV": 3.78}, "fit": "2 cells of ThGe(100) on 1 of KSmS₂(10-14), with [011] along [1-210], in 35.8 Å² and 44 atoms; the film is strained by +1.3% and −4.2% in the plane and +0.5% along its normal", "values": {"electron_barrier_eV": 0.73, "hole_barrier_eV": 2.36, "work_of_separation_J_per_m2": 1.43, "shortest_distance_across_A": 2.87, "interface_dipole_eV": 0.76}, "standard_errors": {}, "definitions": {"electron_barrier_eV": "The substrate's conduction edge less the Fermi level.", "hole_barrier_eV": "The Fermi level less the substrate's valence edge.", "work_of_separation_J_per_m2": "The energy to part the interface into two relaxed slabs, with the film still strained.", "shortest_distance_across_A": "The shortest distance between an atom of the substrate and one of the film.", "interface_dipole_eV": "How far joining raises the film's levels against the substrate's, from where a common vacuum level puts them."}, "search": ["the learned potential PET-MAD, with D3's dispersion, relaxed 32 placings, and has a work of separation of 1.41 J/m² for this one", "KSmS₂ ends, before relaxing and in one cell of its face, in KSmS, S at 0.3 Å, KSmS at 3.1 Å", "ThGe ends, before relaxing and in one cell of its face, in ThGe, ThGe at 3.0 Å", "the potential has no spin, and was given Y in place of Sm"], "other_endings": [], "bonding": "shortest distance across 2.87 Å (Th–S, the film's atom first); contacts within 1.17 times their covalent radii and 0.7 Å of both atoms' shortest: Th–S 5.6 per nm² at 2.87–3.02 Å, Ge–Sm 2.8 per nm² at 2.96 Å, Ge–K 2.8 per nm² at 3.21 Å", "structure": {"cell_A": [[4.114, 0.0, 0.0], [0.0, 8.698, 0.0], [0.0, 0.0, 43.2]], "symbols": "S K Sm S S K Sm S S K Sm S S K Sm S S K Sm S S K Sm S S K Sm S Th Ge Th Ge Th Ge Th Ge Th Ge Th Ge Th Ge Th Ge", "substrate_atoms": 28, "positions_from_the_learned_potential_A": [[2.06, 8.33, 6.59], [0.0, 5.79, 6.62], [0.0, 1.36, 6.96], [2.06, 3.27, 6.94], [4.11, 1.49, 9.6], [2.06, 7.68, 9.67], [2.06, 3.39, 9.68], [4.11, 5.24, 9.86], [2.06, 3.34, 12.44], [0.0, 0.91, 12.61], [0.0, 5.26, 12.61], [2.06, 7.18, 12.77], [4.11, 5.29, 15.43], [2.06, 2.86, 15.59], [2.06, 7.21, 15.59], [0.0, 0.43, 15.76], [2.06, 7.24, 18.41], [0.0, 4.81, 18.58], [0.0, 0.46, 18.58], [2.06, 2.38, 18.74], [4.11, 0.48, 21.3], [2.07, 6.66, 21.46], [2.06, 2.35, 21.49], [4.11, 4.18, 21.7], [2.05, 2.32, 24.33], [0.0, 8.53, 24.27], [4.11, 4.24, 24.47], [2.05, 6.09, 24.5], [4.1, 4.18, 36.41], [2.05, 6.35, 36.61], [2.05, 6.35, 33.46], [4.1, 4.18, 33.47], [4.1, 4.18, 30.44], [2.05, 6.36, 30.43], [2.05, 6.37, 27.39], [4.11, 4.17, 27.39], [4.1, 8.53, 36.41], [2.05, 2.0, 36.61], [2.05, 2.0, 33.46], [4.1, 8.53, 33.47], [4.1, 8.53, 30.46], [2.04, 2.01, 30.41], [2.05, 1.99, 27.37], [4.1, 8.54, 27.46]], "relaxed_positions_A": [[2.06, 8.33, 6.59], [0.0, 5.79, 6.62], [0.0, 1.36, 6.96], [2.06, 3.27, 6.94], [4.11, 1.49, 9.6], [2.06, 7.68, 9.67], [2.06, 3.39, 9.68], [4.11, 5.24, 9.86], [2.06, 3.34, 12.44], [0.0, 0.91, 12.61], [0.0, 5.26, 12.61], [2.06, 7.18, 12.77], [4.11, 5.29, 15.43], [2.06, 2.86, 15.59], [2.06, 7.21, 15.59], [0.0, 0.43, 15.76], [2.06, 7.24, 18.41], [0.0, 4.81, 18.58], [0.0, 0.46, 18.58], [2.06, 2.38, 18.74], [4.11, 0.46, 21.37], [2.05, 6.7, 21.53], [2.06, 2.38, 21.57], [4.11, 4.27, 21.73], [2.05, 2.36, 24.47], [-0.0, 8.62, 24.37], [4.11, 4.33, 24.57], [2.05, 6.22, 24.65], [4.11, 4.25, 36.57], [2.06, 6.42, 36.77], [2.05, 6.43, 33.61], [4.11, 4.25, 33.63], [4.11, 4.25, 30.58], [2.05, 6.42, 30.58], [2.05, 6.46, 27.51], [4.11, 4.25, 27.52], [4.11, 8.6, 36.57], [2.06, 2.08, 36.77], [2.05, 2.08, 33.61], [4.11, 8.6, 33.63], [4.11, 8.61, 30.59], [2.05, 2.09, 30.56], [2.05, 2.07, 27.48], [4.11, 8.62, 27.58]], "largest_force_eV_per_A": 0.011}, "run_times": ["structure search with the learned potential PET-MAD and D3 (44 atoms): 85 s on 16 vCPUs (AMD EPYC).", "r²SCAN+rVV10 potentials and edges of a bulk crystal in our DFT code (4 atoms): 5 s on 16 vCPUs (AMD EPYC).", "HSE06 band edges of a bulk crystal in our DFT code (4 atoms): 26 s on 16 vCPUs (Intel Xeon).", "r²SCAN+rVV10 relaxation of a slab in our DFT code, 3 runs (16 to 44 atoms): 36 to 150 s each on 16 vCPUs (Intel Xeon).", "r²SCAN+rVV10 single point of a slab in our DFT code, 3 runs (16 to 44 atoms): 22 to 79 s each on 16 vCPUs (Intel Xeon)."]}